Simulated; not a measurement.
{"reaction": "ScCl3 + In(CH3)3 → Sc(CH3)Cl2 + In(CH3)2Cl", "what": "Exchange of ligands in the gas: Cl on Sc changes places with CH3 on the In of In(CH3)3.", "about": "One reaction of two uncharged molecules in the gas. The first is a precursor for atomic layer or chemical vapour deposition, a fragment of one or the product of its earlier exchanges, and the other a co-reactant, etchant, by-product or radical that it may meet. Such reactions run where doses overlap, and are only analogues of those on a surface. The reaction was listed by rule, so the same pair may react faster in another way, and its molecules may never have been made. Each is taken as a monomer, though some, such as BH3 and many of Al's, dimerise. Formulas show which atoms are joined, and no multiple bonds.", "method": {"program": "PySCF 2.15.1, in Gaussian basis sets with density fitting. Elements beyond Kr have scalar-relativistic core potentials, and lighter ones no relativity.", "search": "The learned potential OrbMol-v2 searched each molecule's shapes, conformers and spins. It sought the path from random guesses with the bonds half made, and by drawing the free molecules together, and followed each saddle down on both sides. Isomers of one complex are taken to interconvert freely.", "structures": "The lowest few forms of each molecule and the lowest path's saddles were relaxed in ωB97X-D3(BJ), in def2-TZVP with def2-SVP on C and H. So were that path's intermediates, and the reactants' complex and the deepest one where the potential binds them by over 34 kJ/mol, in one whole spin. That functional also gave the harmonic vibrations (by finite differences), the dipoles, the Mayer bond orders and the Hirshfeld charges, whose free atoms are spherical, spin-restricted Hartree–Fock ones.", "energies": "Single points on those structures in def2-TZVPD, with no counterpoise correction. ωB97M-V is the main method, and each molecule has the spin that is lowest in it. Open shells are unrestricted, and so is a singlet saddle, pair's complex or molecule with a partly filled d shell, where ωB97X-D3(BJ) finds that lower. Those states were tested for stability only in that functional, from which the others start. The d⁰ molecules of Cr, Ru and Os were tested too, unless a doubt says otherwise, but are taken as open shells only where all four functionals prefer that by 8 kJ/mol or more, since exact exchange favours it. Other singlet molecules are restricted and untested. r²SCAN has no exact exchange, and usually puts barriers too low. Spin–orbit coupling is left out, but for the levels of free O, OH and halogen atoms, which are from separate first-order PBE0 runs in our DFT code.", "CCSD(T)": "On restricted Hartree–Fock orbitals with a frozen core, in def2-TZVPP, plus MP2's change on going to def2-QZVPP. It isn't extrapolated to a complete basis. Transition metals' outer s and p shells, and the d shells of Ga to Br and In to I, are correlated in these valence bases with no counterpoise correction, which overbinds their saddles and complexes (by up to 26 kJ/mol, or 39%, in a few tests in MP2).", "thermal_terms": "Ideal gases at 1 bar, of rigid rotors with unscaled harmonic vibrations, each in one conformer. The entropy of modes under about 100 cm⁻¹ is damped by Grimme's formula. All the methods share these terms.", "rates": "Transition-state theory from the free reactants over each saddle, with Eckart's tunnelling. That is in series with their meeting, as hard spheres 5 Å across, and with the products' parting, by detailed balance with such a meeting (or for a single product, with its falling apart at kT/h). They're forward rates, in the limit of high pressure, with any complex in a steady state. An error of 10 kJ/mol changes one eightfold at 300 °C. The shared entropies' error can be tenfold too, and isn't in the spread."}, "known_errors": ["Against measurements on small molecules, ωB97M-V missed three of our five marks. Its reaction enthalpies are off by 7 kJ/mol on average (8%) in 27 cases with no transition metal, which passed, and by 20 (24%) in 14 with one, which missed. Its 16 rates of abstraction are off threefold on average, which passed. Its 12 other rates are off twentyfold, and their changes between like cases by 106%, which missed. The worst are its only two of transition metals: Ti(NMe2)4 with NH3 is ten million times too slow, for no known reason, and Fe(CO)4 with H2, which changes spin, 20,000 times too fast. Its 20 activation energies are off by 7 kJ/mol (42%), which missed. In that order CCSD(T), which lacks that Ti case, is off by 6%, 16%, elevenfold, eightfold and 21%. Four more cases have no calculated rate. Nearly all the rates are of silanes and germanes, and none is of Mo, W, Ru, Rh or Ir, nor of an exchange between centres, a silylation, an addition to an oxo or a transfer of O.", "In 47 random cases with a rate, most of them small, a separate search from other random starts gave one over ten times higher in 1 (2%), by 300,000 times, and over ten times lower in 2.", "DFT refines only the potential's lowest saddle for a stage, unless that fails. "], "molecules": {"ScCl3": {"spin": "singlet", "reacting_bonds": ["Sc–Cl 2.27 Å, order 1.09"], "charges_e": ["Sc +0.70"], "dipole_D": 0.01, "symmetry_number": 6}, "In(CH3)3": {"spin": "singlet", "reacting_bonds": ["In–C 2.15 Å, order 1.03"], "charges_e": ["In +0.60"], "dipole_D": 0.01, "symmetry_number": 6}, "Sc(CH3)Cl2": {"spin": "singlet", "reacting_bonds": ["Sc–C 2.14 Å, order 1.06"], "charges_e": ["Sc +0.73"], "dipole_D": 1.59, "symmetry_number": 2}, "In(CH3)2Cl": {"spin": "singlet", "reacting_bonds": ["In–Cl 2.36 Å, order 0.92"], "charges_e": ["In +0.62"], "dipole_D": 3.84, "symmetry_number": 2}}, "reaction_enthalpy_at_298_K_kJ_mol": {"ωB97M-V": 52.2, "PW6B95-D3(BJ)": 53.1, "PBE0-D3(BJ)": 52.8, "r²SCAN-D4": 53.5, "CCSD(T)": 59.2, "range": "7.0 kJ/mol, 13% of their mean size", "signs": "agree"}, "of_which_zero_point_kJ_mol": -2.5, "reaction_entropy_at_298_K_J_mol_K": 14.1, "ωB97M-V_reaction_free_energy_at_1_bar_kJ_mol": {"100 °C": 46.9, "200 °C": 45.4, "300 °C": 43.8, "400 °C": 42.2}, "paths": [{"whole_spin": "singlet", "tries": 64, "path": "The lowest found. A lower one may exist.", "stages": [{"no_barrier": "On the potential the free reactants can fall together into an intermediate with both the old and the new bonds with no barrier. ωB97X-D3(BJ) single points at 25 places on that approach, from +2 to -173 kJ/mol over those molecules in their lowest spins, show none over 4 kJ/mol, though one between two of them wouldn't show, and that functional and basis tend to bind more than ωB97M-V does."}, {"no_barrier": "On the potential the free products can fall together into an intermediate with both the old and the new bonds with no barrier. ωB97X-D3(BJ) single points at 27 places on that approach, from +2 to -226 kJ/mol over those molecules in their lowest spins, show none over 4 kJ/mol, though one between two of them wouldn't show, and that functional and basis tend to bind more than ωB97M-V does."}], "lowest_complexes_found": [{"what": "an intermediate with both the old and the new bonds", "enthalpy_over_the_free_reactants_at_298_K_kJ_mol": {"ωB97M-V": -128.9, "PW6B95-D3(BJ)": -128.4, "PBE0-D3(BJ)": -131.0, "r²SCAN-D4": -134.7, "range": "6.3 kJ/mol, 5% of their mean size", "signs": "agree"}, "entropy_at_298_K_J_mol_K": -179.3, "parting": ["Sc–Cl 2.38 Å, order 0.79", "In–C 2.33 Å, order 0.42"], "forming": ["Sc–C 2.26 Å, order 0.69", "In–Cl 2.63 Å, order 0.31"], "charge_on_the_first_reactants_atoms_e": -0.18}]}], "rates": {"no_saddle": "The methods enter only by the reaction's free energy, so their agreement says nothing of the rate's error.", "°C": [100, 200, 300, 400], "log10_rate_constant_cm3_per_molecule_and_s": {"ωB97M-V": [-16.2, -14.6, -13.5, -12.7], "PW6B95-D3(BJ)": [-16.3, -14.7, -13.6, -12.8], "PBE0-D3(BJ)": [-16.2, -14.6, -13.5, -12.8], "r²SCAN-D4": [-16.3, -14.7, -13.6, -12.8], "CCSD(T)": [-17.1, -15.3, -14.1, -13.3], "range": [0.9, 0.7, 0.6, 0.6]}, "ωB97M-V_log10_chance_per_collision": [-6.6, -5.0, -4.0, -3.3], "ωB97M-V_limited_at_300_°C_by": "the products' parting, so this is only a ceiling, and the need to line up can make the real rate far lower"}, "doubts": ["Some of these results are doubtful; see the notes after them."], "notes_on_the_results": {"doubts": ["At 100 °C and 1 bar a complex's free energy in ωB97M-V is 62 kJ/mol under both the free reactants' and the products'. So once collisions have cooled it the pair can be held there, and the products may come far more slowly than this rate, which counts only free reactants."]}, "run_times": ["search over shapes, conformers and spins, with the learned potential OrbMol-v2, 4 runs (4 to 13 atoms): 12 to 24 s each on 4 vCPUs (AMD EPYC).", "ωB97X-D3(BJ) relaxations and vibrations, and single points in four functionals, in PySCF, 2 runs (4 to 7 atoms): 77 to 157 s each on 8 vCPUs (AMD EPYC).", "ωB97X-D3(BJ) relaxations and vibrations, and single points in four functionals, in PySCF, 2 runs (10 to 13 atoms): 224 to 356 s each on 4 vCPUs (AMD EPYC).", "search for a reaction's path, with the learned potential OrbMol-v2 (17 atoms): 562 s on 16 vCPUs (AMD EPYC).", "ωB97X-D3(BJ) single points along a path, in PySCF, 2 runs (17 atoms): 600 to 652 s each on 8 vCPUs (AMD EPYC, Intel Xeon).", "ωB97X-D3(BJ) relaxation of a complex, its vibrations, and single points in four functionals, in PySCF (17 atoms): 1,948 s on 8 vCPUs (Intel Xeon).", "CCSD(T) in a triple-zeta basis, and MP2 in that and a quadruple-zeta one, in PySCF, 4 runs (4 to 13 atoms): 182 to 517 s each on 8 vCPUs (AMD EPYC)."]}